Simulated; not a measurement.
{"material": "P6/mmm YGa₂(11-20) on Pnma SrCaSi(001)", "family": "metals on semiconductors and insulators", "design": {"substrate": "SrCaSi", "film": "YGa2", "fit": 1}, "method": "One abrupt interface between two stoichiometric slabs in vacuum, at 0 K, with the film strained to the substrate. Indices are on the axes of each space group's standard setting. Each crystal was relaxed beforehand in r²SCAN+rVV10 in VASP. The learned potential PET-MAD ranked its faces and endings, and with D3 chose the arrangement, and but for magnetic metals and some other magnets set the film's thinning and inner displacements and each slab's far face, which DFT holds as they are. r²SCAN+rVV10 in our DFT code (PAW, 480 eV, dipole correction) relaxed up to 6 Å on each side of the interface, and the same atoms of each slab alone, for up to three pairs of endings. The values are those of the pair with the highest work of separation less the cost of its two cuts, which is the potential's less what the bare slabs gain in DFT. Band edges are those of the unstrained bulk crystals in HSE06, plus any spin–orbit shift from r²SCAN in VASP, lined up by the atoms' potentials in each slab's middle, and followed to the interface along any field there.", "check_against_measurements": {"summary": "The barriers were compared with published measurements on 249 pairs, whatever face was measured and with a pair's two barriers related by its measured gap, and were 0.45 eV off for electrons and 0.53 for holes (root mean square), with the largest misses on wide gaps. Their differences between two substrates under one metal beat predicting none, though for electrons only narrowly without the gaps of over 5 eV, but those between two metals on one substrate didn't: they were 0.44 eV off against 0.38, though 70% of those measured at 0.2 eV or more had the right sign. The works were compared with those of 62 pairs, mostly from liquid drops on ceramics or glass and then raised by 28% (the median by which the solid metals' calculated surface energies exceed their liquids' measured surface tensions), and were 0.76 J/m² too high on average, most of all on nitrides, SiC and diamond, and their differences were worse than predicting none (1.04 against 0.54 J/m²). The dipole is unchecked. Where two metals' barriers were calculated to differ by 0.65 eV or more, the measured difference was typically a third of that, so a ranking of metals is the calculation's, and may not hold in real contacts. The 25 electron barriers that were calculated at 0.6 eV or less, with 1.5 eV or more for holes, were 0.5 eV too low on average. About a fifth of the library was added after this comparison: most of its magnets, ordered alloys and semimetals, every crystal of over 24 atoms, and those with Pr, Nd or a noble gas. Eleven electron barriers with those metals, seven of them Cr's, were then 0.77 eV off, or 0.43 without Cr on BN, which was 2.2 eV too low. Three more were stopped unfinished.", "properties": {"electron barrier": {"bar": "missed, with an error in a change of substrate of 0.63 eV, against a bar of 0.40 and 1.31 for predicting no change", "least_change_taken_as_resolved": "0.65 eV"}, "hole barrier": {"bar": "missed, with an error in a change of substrate of 0.80 eV, against a bar of 0.40 and 1.71 for predicting no change", "least_change_taken_as_resolved": "0.8 eV"}}, "failed": {"a barrier's change between two metals on one substrate": "an error of 0.44 eV, against a bar of 0.40 and 0.38 for predicting no change", "work of separation": "an error in a change of 1.04 J/m², against a bar of 0.45 and 0.54 for predicting no change"}}, "known_limit": "Against measurements of liquid metals on crystals with a gap, this method's works of separation did worse than predicting no change. They are those of ideal, clean faces, and can be many times the measured ones, above all on diamond, SiC and nitrides.", "warnings": ["Nothing tests how far the two crystals would react in time, or whether this interface could be grown. Other faces, endings or oxygen contents can give very different values."], "caution": "Some of these results are doubtful; see the notes after them.", "substrate": {"formula": "SrCaSi", "space_group": "Pnma", "lattice_lengths_A": [8.066, 4.911, 9.105], "face": "(001)", "cells_in_the_ending": 1, "outer_planes_before_relaxing": "Sr, CaSi at 0.8 Å, CaSi at 2.5 Å", "on_the_relaxed_bare_face": "each element's outermost atom lies at a depth of 0.0 Å for Sr, 0.8 Å for Si and 0.8 Å for Ca", "hse06_gap_eV": 0.84, "r2scan_rvv10_gap_without_spin_orbit_coupling_eV": 0.67, "spin_orbit_coupling_included": true, "bare_ionisation_energy_eV": 2.72, "bare_electron_affinity_eV": 1.88}, "film": {"formula": "YGa2", "space_group": "P6/mmm", "lattice_lengths_A": [4.164, 4.164, 4.111], "face": "(11-20)", "cells_in_the_ending": 1, "outer_planes_before_relaxing": "YGa₂, YGa₂ at 2.1 Å", "on_the_relaxed_bare_face": "each element's outermost atom lies at a depth of 0.0 Å for Ga and 0.3 Å for Y", "note": "The lattice lengths are the unstrained crystal's, and the bare levels the strained film's.", "bare_work_function_eV": 4.41}, "fit": "4 cells of YGa₂(11-20) on 3 of SrCaSi(001), with [0001] along [100], in 118.8 Å² and 162 atoms; the film is strained by +2.1% and −1.9% in the plane and +0.1% along its normal", "values": {"electron_barrier_eV": 0.67, "hole_barrier_eV": 0.17, "work_of_separation_J_per_m2": 1.54, "shortest_distance_across_A": 2.48, "interface_dipole_eV": 1.86}, "standard_errors": {"electron_barrier_eV": 0.2, "hole_barrier_eV": 0.2, "interface_dipole_eV": 0.2}, "definitions": {"electron_barrier_eV": "The substrate's conduction edge less the Fermi level.", "hole_barrier_eV": "The Fermi level less the substrate's valence edge.", "work_of_separation_J_per_m2": "The energy to part the interface into two relaxed slabs, with the film still strained.", "shortest_distance_across_A": "The shortest distance between an atom of the substrate and one of the film.", "interface_dipole_eV": "How far joining raises the film's levels against the substrate's, from where a common vacuum level puts them.", "standard_errors": "Rough allowances for tied endings, a field in a slab, charge in r²SCAN's bands or a semimetal's gap on the k-mesh. They aren't statistical, and leave out the method's own error."}, "search": ["the learned potential PET-MAD, with D3's dispersion, relaxed 32 placings, and has a work of separation of 1.59 J/m² for this one", "SrCaSi ends, before relaxing and in one cell of its face, in Sr, CaSi at 0.8 Å, CaSi at 2.5 Å", "YGa₂ ends, before relaxing and in one cell of its face, in YGa₂, YGa₂ at 2.1 Å"], "other_endings": [], "bonding": "shortest distance across 2.48 Å (Ga–Si, the film's atom first); contacts within 1.17 times their covalent radii and 0.7 Å of both atoms' shortest: Ga–Si 2.5 per nm² at 2.48–2.56 Å, Ga–Ca 7.6 per nm² at 2.97–3.43 Å, Y–Si 2.5 per nm² at 3.08–3.12 Å, Ga–Sr 6.7 per nm² at 3.11–3.53 Å, Y–Sr 1.7 per nm² at 3.32–3.33 Å, Y–Ca 1.7 per nm² at 3.47–3.73 Å", "structure": {"cell_A": [[0.0, 8.066, 0.0], [-14.733, 0.0, 0.0], [0.0, 0.0, 48.0]], "symbols": "Sr Si Ca Ca Si Sr Sr Si Ca Ca Si Sr Sr Si Ca Ca Si Sr Sr Si Ca Ca Si Sr Sr Si Ca Ca Si Sr Sr Si Ca Ca Si Sr Sr Si Ca Ca Si Sr Sr Si Ca Ca Si Sr Sr Si Ca Ca Si Sr Sr Si Ca Ca Si Sr Sr Si Ca Ca Si Sr Sr Si Ca Ca Si Sr Sr Si Ca Ca Si Sr Sr Si Ca Ca Si Sr Sr Si Ca Ca Si Sr Y Ga Ga Y Ga Ga Y Ga Ga Y Ga Ga Y Ga Ga Y Ga Ga Y Ga Ga Y Ga Ga Y Ga Ga Y Ga Ga Y Ga Ga Y Ga Ga Y Ga Ga Y Ga Ga Y Ga Ga Y Ga Ga Y Ga Ga Y Ga Ga Y Ga Ga Y Ga Ga Y Ga Ga Y Ga Ga Y Ga Ga Y Ga Ga", "substrate_atoms": 90, "positions_from_the_learned_potential_A": [[-6.14, 3.73, 6.92], [-8.6, 1.97, 7.73], [-8.6, 7.08, 7.75], [-6.14, 1.13, 9.2], [-6.14, 6.14, 9.35], [-8.59, 3.94, 10.13], [-8.59, 7.95, 11.41], [-6.14, 2.15, 12.09], [-6.14, 5.22, 12.38], [-8.59, 2.84, 13.73], [-8.59, 5.91, 14.02], [-6.14, 0.17, 14.68], [-6.14, 4.21, 15.97], [-8.59, 1.88, 16.64], [-8.59, 6.87, 16.93], [-6.14, 1.19, 18.28], [-6.14, 6.19, 18.57], [-8.59, 3.86, 19.24], [-8.59, 7.89, 20.52], [-6.14, 2.15, 21.19], [-6.14, 5.22, 21.48], [-8.59, 2.84, 22.83], [-8.59, 5.91, 23.12], [-6.29, 0.21, 23.91], [-6.26, 4.26, 25.11], [-8.54, 1.82, 25.83], [-8.25, 7.38, 27.88], [-5.61, 1.89, 27.64], [-5.84, 5.25, 28.41], [-8.76, 3.55, 28.42], [-1.23, 3.73, 6.92], [-3.68, 1.97, 7.73], [-3.69, 7.08, 7.75], [-1.23, 1.13, 9.2], [-1.23, 6.14, 9.35], [-3.68, 3.94, 10.13], [-3.68, 7.95, 11.41], [-1.23, 2.15, 12.09], [-1.23, 5.22, 12.38], [-3.68, 2.84, 13.73], [-3.68, 5.91, 14.02], [-1.23, 0.17, 14.68], [-1.23, 4.21, 15.97], [-3.68, 1.88, 16.64], [-3.68, 6.87, 16.93], [-1.23, 1.19, 18.28], [-1.23, 6.19, 18.57], [-3.68, 3.86, 19.24], [-3.68, 7.89, 20.52], [-1.23, 2.15, 21.19], [-1.23, 5.22, 21.48], [-3.68, 2.84, 22.83], [-3.68, 5.91, 23.12], [-1.29, 0.13, 23.84], [-1.35, 4.22, 24.9], [-3.66, 1.87, 25.57], [-3.87, 6.94, 26.22], [-1.34, 1.23, 27.32], [-1.2, 6.34, 27.11], [-2.68, 4.5, 29.05], [-11.05, 3.73, 6.92], [-13.51, 1.97, 7.73], [-13.51, 7.08, 7.75], [-11.05, 1.13, 9.2], [-11.05, 6.14, 9.35], [-13.51, 3.94, 10.13], [-13.5, 7.95, 11.41], [-11.05, 2.15, 12.09], [-11.05, 5.22, 12.38], [-13.51, 2.84, 13.73], [-13.51, 5.91, 14.02], [-11.05, 0.17, 14.68], [-11.05, 4.21, 15.97], [-13.51, 1.88, 16.64], [-13.51, 6.87, 16.93], [-11.05, 1.19, 18.28], [-11.05, 6.19, 18.57], [-13.51, 3.86, 19.24], [-13.51, 7.89, 20.52], [-11.05, 2.15, 21.19], [-11.05, 5.22, 21.48], [-13.51, 2.84, 22.83], [-13.51, 5.91, 23.12], [-10.8, 0.16, 23.87], [-10.85, 4.26, 25.13], [-13.48, 1.9, 25.62], [-13.42, 7.04, 25.94], [-11.28, 1.16, 27.48], [-11.14, 5.88, 28.04], [-13.76, 4.09, 27.83], [-8.65, 3.35, 40.8], [-11.05, 5.36, 41.08], [-6.26, 5.37, 41.08], [-4.97, 3.35, 38.82], [-7.4, 5.36, 38.81], [-9.91, 5.36, 38.81], [-8.66, 3.35, 36.71], [-11.11, 5.37, 36.69], [-6.2, 5.37, 36.69], [-4.98, 3.35, 34.57], [-7.45, 5.36, 34.62], [-9.87, 5.42, 34.59], [-8.65, 3.3, 32.51], [-11.01, 5.4, 32.44], [-6.2, 5.43, 32.56], [-12.21, 3.39, 30.71], [-7.41, 5.51, 30.39], [-9.89, 6.06, 30.2], [-1.29, 3.35, 40.8], [-3.69, 5.36, 41.08], [-13.63, 5.37, 41.08], [-12.34, 3.35, 38.82], [-0.04, 5.36, 38.81], [-2.55, 5.36, 38.81], [-1.29, 3.35, 36.71], [-3.75, 5.37, 36.69], [-13.56, 5.37, 36.69], [-12.32, 3.36, 34.57], [-0.1, 5.35, 34.63], [-2.57, 5.35, 34.52], [-1.31, 3.31, 32.54], [-3.65, 5.31, 32.27], [-13.49, 5.46, 32.63], [-5.27, 3.32, 30.74], [-14.73, 5.18, 30.6], [-0.83, 7.19, 29.39], [-8.65, 7.38, 40.8], [-11.05, 1.33, 41.08], [-6.26, 1.34, 41.08], [-4.97, 7.38, 38.82], [-7.4, 1.33, 38.81], [-9.91, 1.33, 38.81], [-8.66, 7.38, 36.71], [-11.11, 1.33, 36.69], [-6.2, 1.34, 36.69], [-4.96, 7.36, 34.6], [-7.44, 1.32, 34.63], [-9.88, 1.34, 34.61], [-8.64, 7.42, 32.57], [-11.12, 1.29, 32.52], [-6.24, 1.25, 32.53], [-12.52, 7.37, 30.47], [-7.38, 1.23, 30.29], [-9.97, 1.18, 30.3], [-1.29, 7.38, 40.8], [-3.69, 1.33, 41.08], [-13.63, 1.34, 41.08], [-12.34, 7.38, 38.82], [-0.04, 1.33, 38.81], [-2.55, 1.33, 38.81], [-1.29, 7.38, 36.71], [-3.75, 1.33, 36.69], [-13.56, 1.34, 36.69], [-12.34, 7.39, 34.63], [-0.07, 1.32, 34.6], [-2.51, 1.32, 34.59], [-1.3, 7.35, 32.45], [-3.72, 1.28, 32.48], [-13.63, 1.35, 32.46], [-4.96, 7.36, 30.51], [-14.7, 1.58, 30.12], [-2.67, 1.33, 30.18]], "relaxed_positions_A": [[-6.14, 3.73, 6.92], [-8.6, 1.97, 7.73], [-8.6, 7.08, 7.75], [-6.14, 1.13, 9.2], [-6.14, 6.14, 9.35], [-8.59, 3.94, 10.13], [-8.59, 7.95, 11.41], [-6.14, 2.15, 12.09], [-6.14, 5.22, 12.38], [-8.59, 2.84, 13.73], [-8.59, 5.91, 14.02], [-6.14, 0.17, 14.68], [-6.14, 4.21, 15.97], [-8.59, 1.88, 16.64], [-8.59, 6.87, 16.93], [-6.14, 1.19, 18.28], [-6.14, 6.19, 18.57], [-8.59, 3.86, 19.24], [-8.59, 7.89, 20.52], [-6.14, 2.15, 21.19], [-6.14, 5.22, 21.48], [-8.59, 2.84, 22.83], [-8.59, 5.91, 23.12], [-6.28, 0.21, 23.88], [-6.29, 4.27, 25.08], [-8.52, 1.78, 25.84], [-8.27, 7.4, 27.93], [-5.61, 1.93, 27.62], [-5.84, 5.28, 28.42], [-8.75, 3.57, 28.39], [-1.23, 3.73, 6.92], [-3.68, 1.97, 7.73], [-3.69, 7.08, 7.75], [-1.23, 1.13, 9.2], [-1.23, 6.14, 9.35], [-3.68, 3.94, 10.13], [-3.68, 7.95, 11.41], [-1.23, 2.15, 12.09], [-1.23, 5.22, 12.38], [-3.68, 2.84, 13.73], [-3.68, 5.91, 14.02], [-1.23, 0.17, 14.68], [-1.23, 4.21, 15.97], [-3.68, 1.88, 16.64], [-3.68, 6.87, 16.93], [-1.23, 1.19, 18.28], [-1.23, 6.19, 18.57], [-3.68, 3.86, 19.24], [-3.68, 7.89, 20.52], [-1.23, 2.15, 21.19], [-1.23, 5.22, 21.48], [-3.68, 2.84, 22.83], [-3.68, 5.91, 23.12], [-1.28, 0.12, 23.84], [-1.37, 4.22, 24.91], [-3.65, 1.83, 25.57], [-3.86, 6.9, 26.22], [-1.32, 1.21, 27.32], [-1.17, 6.33, 27.13], [-2.68, 4.49, 29.04], [-11.05, 3.73, 6.92], [-13.51, 1.97, 7.73], [-13.51, 7.08, 7.75], [-11.05, 1.13, 9.2], [-11.05, 6.14, 9.35], [-13.51, 3.94, 10.13], [-13.5, 7.95, 11.41], [-11.05, 2.15, 12.09], [-11.05, 5.22, 12.38], [-13.51, 2.84, 13.73], [-13.51, 5.91, 14.02], [-11.05, 0.17, 14.68], [-11.05, 4.21, 15.97], [-13.51, 1.88, 16.64], [-13.51, 6.87, 16.93], [-11.05, 1.19, 18.28], [-11.05, 6.19, 18.57], [-13.51, 3.86, 19.24], [-13.51, 7.89, 20.52], [-11.05, 2.15, 21.19], [-11.05, 5.22, 21.48], [-13.51, 2.84, 22.83], [-13.51, 5.91, 23.12], [-10.83, 0.17, 23.82], [-10.83, 4.27, 25.12], [-13.46, 1.87, 25.63], [-13.39, 7.01, 25.94], [-11.24, 1.16, 27.45], [-11.14, 5.84, 28.1], [-13.77, 4.06, 27.82], [-8.66, 3.36, 40.81], [-11.06, 5.38, 41.09], [-6.27, 5.39, 41.09], [-4.98, 3.36, 38.84], [-7.41, 5.38, 38.82], [-9.92, 5.38, 38.83], [-8.66, 3.36, 36.72], [-11.12, 5.38, 36.7], [-6.21, 5.38, 36.7], [-4.99, 3.36, 34.61], [-7.46, 5.37, 34.64], [-9.88, 5.4, 34.61], [-8.65, 3.34, 32.5], [-11.04, 5.43, 32.48], [-6.2, 5.46, 32.58], [-12.21, 3.44, 30.7], [-7.42, 5.51, 30.42], [-9.9, 6.02, 30.25], [-1.3, 3.36, 40.81], [-3.69, 5.38, 41.09], [-13.64, 5.39, 41.09], [-12.35, 3.36, 38.84], [-0.04, 5.38, 38.82], [-2.55, 5.38, 38.83], [-1.3, 3.36, 36.72], [-3.76, 5.38, 36.7], [-13.57, 5.38, 36.7], [-12.34, 3.37, 34.6], [-0.11, 5.38, 34.65], [-2.56, 5.35, 34.54], [-1.31, 3.33, 32.54], [-3.67, 5.35, 32.31], [-13.51, 5.49, 32.63], [-5.28, 3.35, 30.77], [-14.72, 5.22, 30.59], [-0.89, 7.22, 29.43], [-8.66, 7.39, 40.81], [-11.06, 1.34, 41.09], [-6.27, 1.35, 41.09], [-4.98, 7.39, 38.84], [-7.41, 1.34, 38.82], [-9.92, 1.34, 38.83], [-8.66, 7.4, 36.72], [-11.12, 1.35, 36.7], [-6.21, 1.35, 36.7], [-4.97, 7.38, 34.64], [-7.46, 1.34, 34.64], [-9.9, 1.36, 34.61], [-8.63, 7.44, 32.58], [-11.11, 1.36, 32.51], [-6.23, 1.26, 32.56], [-12.54, 7.38, 30.42], [-7.39, 1.31, 30.32], [-9.96, 1.14, 30.31], [-1.3, 7.39, 40.81], [-3.69, 1.34, 41.09], [-13.64, 1.35, 41.09], [-12.35, 7.39, 38.84], [-0.04, 1.34, 38.82], [-2.55, 1.34, 38.83], [-1.3, 7.4, 36.72], [-3.76, 1.35, 36.7], [-13.57, 1.35, 36.7], [-12.34, 7.41, 34.65], [-0.07, 1.33, 34.61], [-2.51, 1.34, 34.6], [-1.31, 7.37, 32.45], [-3.72, 1.3, 32.5], [-13.63, 1.33, 32.46], [-4.99, 7.38, 30.51], [-14.73, 1.6, 30.17], [-2.67, 1.33, 30.21]], "largest_force_eV_per_A": 0.014}, "notes_on_the_results": {"warnings": ["The Fermi level has reached r²SCAN's own valence band, whose carriers hold it back, so the barriers are less sure. The edges are read just behind the relaxed atoms.", "The joined cell has rearranged, moving an atom of Ca in SrCaSi by 2.0 Å and an atom of Ga in YGa₂ by 2.7 Å, and another search could end elsewhere."]}, "run_times": ["structure search with the learned potential PET-MAD and D3 (162 atoms): 270 s on 16 vCPUs (AMD EPYC).", "r²SCAN+rVV10 potentials and edges of a bulk crystal in our DFT code (12 atoms): 6 s on 16 vCPUs (AMD EPYC).", "HSE06 band edges of a bulk crystal in our DFT code (12 atoms): 9 s on 16 vCPUs (AMD EPYC).", "r²SCAN+rVV10 relaxation of a slab in our DFT code, 3 runs (72 to 162 atoms): 76 to 1,508 s each on 16 vCPUs (Intel Xeon).", "r²SCAN+rVV10 single point of a slab in our DFT code, 3 runs (72 to 162 atoms): 104 to 946 s each on 16 vCPUs (Intel Xeon)."]}